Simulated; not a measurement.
{"property": "energy of slip along a plane", "host": "CdS", "host_structure": "zinc-blende", "slip": "slip by 1/6[1 1 -2] on (1 1 1), in the glide set, beside an intrinsic fault, as in twinning", "series": ["The slip by 1/6[1 1 -2] on (1 1 1), in the glide set, beside an intrinsic fault, as in twinning in zinc-blende crystals", "Slip in zinc-blende CdS"], "definition": "It's the generalised stacking-fault energy: the excess over the perfect crystal, for each unit of area, as the crystal above a plane slips on that below. Its highest value is the unstable fault energy, and isn't a dislocation's Peierls barrier. On the straight path the atoms and the cell relax only along the normal. No atom relaxes along the vector, and the plane keeps its smallest cell, so a lower route may exist.", "method": "r²SCAN, with plane waves and PAW, in a leaning periodic cell of 12 atoms with no vacuum, and one slip plane in its 20 Å. The learned potential PET-MAD mapped 99 shifts, up to 0.8 Å to either side of the straight path. It found no route over 4% lower, and r²SCAN's top fell by under 2% when it was shaken and freed sideways. The plane waves faded out smoothly about a cutoff of 390 eV, with Gaussian smearing of 0.05 eV, and energies are taken to zero width. It was relaxed on 7×7×1 (generalised) k-points, and its energy is on 11×11×1 (generalised). The DFT code's search for lower electronic states ran on each final structure, and included magnetic ones. HSE06, PBEsol and LDA repeated the highest points and the end as single points on r²SCAN's structures, at 300, 300 and 300 eV. The structures were scaled by 0.991 for PBEsol and 0.980 for LDA, which brings the pure host to that functional's own volume. HSE06 took the coarser mesh, and its energies add r²SCAN's change from that to the finer one. There is no spin–orbit coupling, and no vibration or temperature. Neighbours are listed out to 3.10 Å, or to 1.22 times the nearest one's distance if that is more.", "known_errors": "The energy of slip hasn't been checked against measurements. Cells half as long again moved six curves' tops by 0.3% on average. A search on a wider grid, with about four times the points, found no lower unbroken path for any of 20 curves drawn at random.", "geometry_r2SCAN": {"vector_in_the_printed_cells_ang": [2.078, 1.2, 0.0], "its_length_ang": 2.4, "gap_between_the_atomic_planes_ang": 0.848}, "straight_path": {"highest_energy_mJ_per_m2": {"r2SCAN": 608, "HSE06": 587, "PBEsol": 629, "LDA": 701}, "agreement": "The methods agree on the sign. They span 114, or 18% of their mean size.", "its_share_of_the_vector": 0.5, "steepest_slope_r2SCAN_GPa": 8.61, "curve_r2SCAN": {"share_of_the_vector": [0.0, 0.1, 0.2, 0.3, 0.4, 0.5, 0.6, 0.7, 0.8, 0.9, 1.0], "energy_mJ_per_m2": [-9.7, 103, 305, 473, 575, 608, 574, 471, 302, 102, -9.9], "restoring_stress_GPa": [0.0, 7.89, 8.15, 5.68, 2.79, -0.03, -2.85, -5.71, -8.13, -7.82, 0.0], "expansion_along_the_normal_ang": [-0.01, 0.05, 0.15, 0.24, 0.3, 0.31, 0.29, 0.24, 0.15, 0.05, -0.01], "gap_on_the_mesh_eV": [2.04, 1.95, 1.8, 1.66, 1.58, 1.55, 1.59, 1.68, 1.82, 1.97, 2.05], "shortest_distance_across_the_plane_ang": ["S–Cd 2.54", "S–Cd 2.46", "S–Cd 2.42", "S–Cd 2.41", "S–Cd 2.40", "S–Cd 2.40", "S–Cd 2.40", "S–Cd 2.41", "S–Cd 2.42", "S–Cd 2.46", "S–Cd 2.55"]}, "at_the_highest_point_r2SCAN": {"on_the_coarser_mesh_mJ_per_m2": 608, "nearest_inequivalent_atoms": [{"element": "S", "height_ang": -3.97, "neighbours_ang": "1 Cd at 2.530, 3 Cd at 2.548", "bader_charge_e": -0.94}, {"element": "Cd", "height_ang": -3.12, "neighbours_ang": "1 S at 2.519, 3 S at 2.548", "bader_charge_e": 0.96}, {"element": "S", "height_ang": -0.6, "neighbours_ang": "2 Cd at 2.396, 1 Cd at 2.519", "bader_charge_e": -0.94}, {"element": "Cd", "height_ang": 0.6, "neighbours_ang": "2 S at 2.396, 1 S at 2.513", "bader_charge_e": 0.91}, {"element": "S", "height_ang": 3.11, "neighbours_ang": "1 Cd at 2.513, 3 Cd at 2.551", "bader_charge_e": -0.94}, {"element": "Cd", "height_ang": 3.97, "neighbours_ang": "1 S at 2.531, 3 S at 2.551", "bader_charge_e": 0.94}], "cell_ang": [[4.156, 0.0, 0.0], [2.078, 3.599, 0.0], [-1.039, 1.8, 20.674]], "atoms_ang": ["Cd 2.078 1.200 0.335", "S 2.078 1.200 2.865", "Cd 4.156 2.400 3.734", "S 4.156 2.400 6.264", "Cd 2.078 1.200 7.122", "S 2.078 1.200 9.642", "Cd 1.039 2.999 10.835", "S 1.039 2.999 13.348", "Cd 3.117 4.199 14.213", "S 3.117 4.199 16.744", "Cd 3.117 1.800 17.611", "S 3.117 1.800 20.142"]}}, "energy_at_the_straight_path's_end_mJ_per_m2": {"r2SCAN": -9.9, "HSE06": -9.8, "LDA": -2.0}, "perfect_crystal_r2SCAN": {"space_group": "F-43m (216)", "unstrained_cell_to_which_the_indices_refer": {"a_ang": 5.878, "b_ang": 5.878, "c_ang": 5.878, "alpha": 90.0, "beta": 90.0, "gamma": 90.0}, "bulk_modulus_at_fixed_shape_and_sites_GPa": 61, "unstrained_gap_eV": 1.55, "atoms": [{"element": "Cd", "neighbours_ang": "4 S at 2.545", "bader_charge_e": 0.94}, {"element": "S", "neighbours_ang": "4 Cd at 2.545", "bader_charge_e": -0.94}]}, "run_times": ["r²SCAN relaxation of the perfect crystal, in the DFT code (2 atoms): 7 s on 8 vCPUs (AMD EPYC).", "a search of paths of slip on the learned potential PET-MAD (8 atoms): 23 s on 16 vCPUs (AMD EPYC).", "r²SCAN single points of the perfect crystal, in the DFT code (12 atoms): 28 s on 8 vCPUs (Intel Xeon).", "r²SCAN relaxations and single points along a slip, in the DFT code, 2 runs (12 atoms): 48 to 806 s each on 16 vCPUs (Intel Xeon).", "HSE06 single points on r²SCAN's structures, in the DFT code (12 atoms): 109 s on 16 vCPUs (AMD EPYC).", "PBEsol search for the perfect crystal's volume, in the DFT code (2 atoms): 15 s on 8 vCPUs (Intel Xeon).", "PBEsol single points on r²SCAN's structures, in the DFT code (12 atoms): 27 s on 16 vCPUs (Intel Xeon).", "LDA search for the perfect crystal's volume, in the DFT code (2 atoms): 14 s on 8 vCPUs (Intel Xeon).", "LDA single points on r²SCAN's structures, in the DFT code (12 atoms): 27 s on 16 vCPUs (AMD EPYC)."]}